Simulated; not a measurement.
{"material": "amorphous Si₆₄Y₃₀Ti₆ oxynitride with 40% N", "family": "silicate, aluminate and oxynitride glasses", "design": {"Al": 0, "Mg": 0, "Sr": 0, "La": 0, "Y": 30, "Sc": 0, "Ta": 0, "Ti": 6, "nitrogen": 40}, "nominal_atomic_percent": {"Si": 25.18, "Y": 11.8, "Ti": 2.36, "O": 36.39, "N": 24.26}, "method": "One small cell of this glass, which a learned potential quenched from the melt. r²SCAN in the DFT code relaxed the atoms without spin, in a cell whose volume the potential had set, and HSE06 was run on the result. A gap lies between a cell's highest filled and lowest empty levels at Γ, so tail and defect states count. The formation energy is from the elements' crystals and O₂ and N₂ molecules, with no correction. The quench is many orders of magnitude faster than any real melt's, and the glass has no hydrogen or pores, so a deposited film may be denser or lighter. This composition may crystallise, unmix or lose nitrogen when it is really melted.", "check_against_measurements": "None of these values has been checked against measurements.", "atoms_in_the_cell": {"N": 19, "O": 29, "Si": 20, "Ti": 2, "Y": 9}, "shows_crystalline_order": false, "formation_energy_ev_per_atom": -2.397, "r2scan_gap_ev": 2.561, "hse06_gap_ev": 3.714, "relaxation": {"converged": true, "steps": 7, "energy_change_ev": -0.145, "largest_force_left_ev_per_angstrom": 0.04}, "structure_from_the_learned_potential": {"cubic_cell_side_angstrom": 10.03, "positions_angstrom": {"N": [[7.866, 2.747, 0.175], [6.648, 1.089, 7.722], [1.689, 6.344, 5.504], [2.973, 3.749, 5.315], [0.875, 8.562, 0.364], [3.013, 7.252, 1.565], [0.37, 2.464, 5.81], [6.406, 7.707, 1.256], [4.539, 5.354, 7.184], [1.601, 4.762, 3.023], [3.342, 7.396, 8.866], [0.591, 6.382, 8.316], [7.734, 1.622, 5.087], [0.143, 5.768, 0.679], [8.155, 3.12, 7.454], [8.385, 7.69, 9.165], [4.076, 5.979, 4.032], [4.387, 8.001, 6.259], [5.908, 3.444, 5.901]], "O": [[3.166, 0.403, 8.954], [2.516, 4.924, 9.761], [7.391, 9.583, 3.221], [1.197, 2.775, 0.988], [5.684, 7.81, 3.735], [5.363, 3.404, 9.663], [1.759, 2.106, 3.596], [5.314, 0.572, 4.804], [9.166, 2.321, 3.185], [7.801, 10.017, 0.794], [2.725, 0.87, 5.509], [0.659, 3.691, 8.37], [9.419, 4.99, 6.375], [5.249, 0.16, 1.795], [7.122, 5.376, 9.744], [3.516, 2.745, 1.975], [6.501, 4.153, 2.058], [8.896, 5.518, 3.26], [6.626, 6.244, 5.387], [3.833, 2.603, 7.472], [9.892, 0.021, 4.675], [0.541, 7.37, 2.82], [5.963, 7.186, 8.404], [1.134, 9.131, 7.399], [4.718, 5.696, 0.797], [9.488, 7.567, 6.017], [9.209, 0.976, 8.766], [7.327, 9.046, 5.712], [2.159, 9.389, 2.906]], "Si": [[6.658, 3.901, 0.46], [7.849, 1.917, 8.744], [9.418, 1.55, 4.625], [6.87, 0.165, 4.671], [1.665, 8.219, 1.887], [3.367, 6.323, 0.164], [0.398, 6.326, 6.572], [4.436, 6.972, 7.629], [6.932, 7.059, 9.789], [0.924, 5.029, 9.321], [9.895, 7.239, 9.715], [1.978, 3.2, 2.355], [6.957, 2.269, 6.499], [4.296, 3.834, 6.478], [6.632, 9.384, 1.666], [0.273, 5.736, 2.43], [2.009, 2.331, 5.24], [5.095, 6.967, 5.045], [9.754, 3.498, 7.019], [2.557, 5.271, 4.509]], "Ti": [[2.129, 8.94, 8.879], [4.745, 6.788, 2.326]], "Y": [[4.474, 0.402, 6.997], [8.69, 9.239, 7.491], [1.545, 8.738, 5.197], [8.068, 7.526, 4.198], [7.498, 3.833, 3.8], [9.382, 1.393, 1.069], [3.805, 0.846, 3.178], [6.836, 5.185, 7.348], [3.417, 2.624, 9.683]]}}, "structure_relaxed_by_dft": {"cubic_cell_side_angstrom": 10.03, "positions_angstrom": {"N": [[7.877, 2.776, 0.17], [6.654, 1.091, 7.732], [1.68, 6.361, 5.502], [2.973, 3.761, 5.338], [0.904, 8.518, 0.355], [3.017, 7.208, 1.548], [0.369, 2.465, 5.803], [6.391, 7.698, 1.265], [4.567, 5.332, 7.213], [1.613, 4.763, 3.033], [3.327, 7.391, 8.836], [0.592, 6.377, 8.32], [7.74, 1.625, 5.099], [0.138, 5.742, 0.685], [8.156, 3.121, 7.457], [8.379, 7.694, 9.189], [4.054, 6.002, 4.036], [4.397, 7.992, 6.25], [5.913, 3.452, 5.925]], "O": [[3.202, 0.365, 8.953], [2.523, 4.905, 9.743], [7.374, 9.601, 3.219], [1.187, 2.765, 1.022], [5.675, 7.816, 3.717], [5.384, 3.387, 9.68], [1.772, 2.11, 3.6], [5.324, 0.595, 4.811], [9.156, 2.361, 3.193], [7.747, 0.008, 0.784], [2.732, 0.876, 5.518], [0.666, 3.691, 8.364], [9.436, 4.988, 6.376], [5.202, 0.115, 1.795], [7.139, 5.374, 9.754], [3.528, 2.761, 1.976], [6.492, 4.164, 2.083], [8.902, 5.538, 3.269], [6.623, 6.23, 5.338], [3.844, 2.575, 7.468], [9.9, 0.037, 4.611], [0.55, 7.357, 2.808], [5.969, 7.193, 8.395], [1.14, 9.122, 7.399], [4.742, 5.724, 0.72], [9.469, 7.574, 6.038], [9.196, 0.974, 8.774], [7.323, 9.059, 5.704], [2.189, 9.341, 2.921]], "Si": [[6.661, 3.918, 0.48], [7.851, 1.922, 8.749], [9.413, 1.569, 4.614], [6.873, 0.181, 4.665], [1.688, 8.189, 1.886], [3.36, 6.316, 0.127], [0.39, 6.33, 6.568], [4.437, 6.963, 7.621], [6.921, 7.052, 9.8], [0.921, 5.018, 9.319], [9.889, 7.209, 9.716], [1.992, 3.204, 2.358], [6.966, 2.272, 6.504], [4.303, 3.825, 6.495], [6.612, 9.374, 1.661], [0.281, 5.724, 2.441], [2.012, 2.339, 5.239], [5.089, 6.984, 5.016], [9.749, 3.49, 7.022], [2.552, 5.281, 4.514]], "Ti": [[2.128, 8.929, 8.881], [4.756, 6.758, 2.289]], "Y": [[4.491, 0.401, 7.006], [8.639, 9.251, 7.525], [1.53, 8.753, 5.191], [8.042, 7.547, 4.191], [7.472, 3.89, 3.841], [9.34, 1.415, 1.084], [3.816, 0.849, 3.175], [6.839, 5.193, 7.355], [3.449, 2.631, 9.677]]}}, "run_times": ["a learned potential's quench at 7 K/ps in LAMMPS, 4 melts to a run, 4 runs (399 atoms): 4,717 to 5,906 s each on 4 vCPUs (AMD EPYC).", "a learned potential's quench of 6 small cells in LAMMPS (79 atoms): 217 s on 4 vCPUs (AMD EPYC).", "r²SCAN relaxation, 6 runs (79 to 81 atoms): 36 to 127 s each on 16 vCPUs (Intel Xeon).", "r²SCAN single point, 6 runs (79 to 81 atoms): 10 to 16 s each on 16 vCPUs (Intel Xeon).", "HSE06 single point, 6 runs (79 to 81 atoms): 19 to 43 s each on 16 vCPUs (Intel Xeon)."]}